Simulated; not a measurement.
{"series": "Pairs of an interstitial H with a defect on a site of Hf in zircon-type HfSiO4, at the charge +2", "what_changes": "the partner", "about": "These values are gathered from the members' own records, and the series may have further members that aren't given here. A pair of members is compared in the methods that have both. The methods disagree on it if two put it in opposite orders, each by more than any stated margin, and it's otherwise too close to tell if one is within that margin. Signs are counted likewise. A percentage is null where the mean size is within the margin. Agreement between methods doesn't show that they're right.", "quantities": [{"quantity": "the relaxation volume with the Fermi level tied to the conduction band's edge, in Å³", "methods_and_checks": ["Plane-wave PAW DFT, from supercells' stresses, with each method on its own lattice. Against measurements, and as a share of their mean size, HSE06 missed the volumes of 12 dopants in Si, Ge, GaAs and diamond by 20% on average, the pressure shifts of 16 levels in Si, Ge, GaAs and InP by 19%, and the traceless dipoles of 6 defects in Si and diamond by 26%, with every clear sign right. Most of those levels' shifts are largely the band's own. No other host was checked, and so no oxide or nitride."], "members": [{"member": "La on a site of Hf", "HSE06": 28.1, "DD-r²SCAN": 27.9, "HSEsol": 26.3}, {"member": "Si on a site of Hf", "HSE06": 4.2, "DD-r²SCAN": 3.9, "r²SCAN": 3.5}], "agreement": {"margin": 0.7, "all methods": {"on_each_member's_sign": {"agree": 2, "disagree": 0}, "on_each_pair's_order": {"agree": 1, "disagree": 0}}, "DD-r²SCAN against HSE06": {"on_each_member's_sign": {"agree": 2, "disagree": 0}, "on_each_pair's_order": {"agree": 1, "disagree": 0}, "mean_difference": -0.25, "mean_absolute_difference_as_percent_of_the_mean_size": 1.5, "mean_absolute_difference_in_changes_between_members_as_percent_of_their_mean_size": 0.4}}}]}